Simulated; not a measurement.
{"capacitor": "A film of polar (Pca2₁) Hf₀.₅Zr₀.₅O₂ (111), 6 cation planes thick, at the polar bulk's lattice, between Ir(111) electrodes, polarised upwards, with one O vacancy just under cation plane 3 (by its place in the cubic fluorite), on a site that is fourfold in the bulk", "model": "It's a periodic stack at 0 K, which starts as one domain with abrupt, coherent interfaces, though the search may move their outermost anions. One slab of the electrode joins the film's top to the next image's bottom, which shorts the capacitor. The cell's area is 45.3 Å², each plane has 4 of the film's cations, and the electrodes are strained onto it. The alloy is one ordered arrangement, with the same composition in every layer, so its gap can differ from a random alloy's. Unless a change is named, the film starts stoichiometric, with each face ending in a whole plane of O, one for each outermost cation. Its polar axis is at about 55° to its normal. Polarisation is counted from the cubic fluorite's, with every O kept between its two planes of cations.", "method": "Plane-wave PAW DFT in VASP 6.6.1 at 520 eV, with 4 irreducible k-points, Gaussian smearing of 0.15 eV and no spin. For each face the learned potential PET-MAD proposed structures, from a basin-hopping search of the registry and the outermost atoms' places, at one orientation of the electrode. Where it found several low ones, they were ranked by three DFT steps each, in a film of 4 cation planes whose middle was held as in the bulk. The whole stack's atoms and its third cell vector were then relaxed in r²SCAN+rVV10, with PET-MAD proposing the steps. Every other method is a single point on that structure. In that relaxed stack PET-MAD tried 2 anions to take. After three DFT steps its best starts had 0.00 eV and 0.29 eV (from the unrelaxed site) over the one that was relaxed in r²SCAN+rVV10, as a neutral cell. The defect repeats every 45 Å² (2.2×10¹⁴ cm⁻²), with its nearest image 7.1 Å away. A defect can trade electrons with the electrodes, and a charged one is then a sheet of charge, which can cost more than a dilute one would. The O goes to O₂ at 0 K, with no zero-point energy or correction of the molecule's binding. Where atoms took each other's sites, the defect is given where it ended. The emptied site is carried with the cation planes beside it. The bands' shifts are those of the electrostatic potential at the cations. A barrier is the distance from the Fermi level to the film's band edge, extrapolated to its outermost cations along the straight line of the electrostatic potential at its middle's atoms, whose slope is the field. In a polar (001) fluorite that line is fitted with a tail from each face, which falls to 31% a plane, so its field is the one that the middle would have without the faces' distortions. r²SCAN+rVV10's edges are those of a crystal that repeats the film's middle, on a Γ-centred mesh and without spin–orbit coupling. A layer's offset is null where it lacks a fifth or more of the bulk's anions.", "known_errors": "These energies have no measured values to be checked against. Faces of nearly the same energy can have very different barriers, and the search can miss a lower one. Between HfO₂, Hf₀.₅Zr₀.₅O₂ and ZrO₂ on one electrode, beyond the usual shift between those films, 30% of the barriers differed by over 0.25 eV (14% of their mean), and the worst by 2.5 eV, which can reverse the change on switching. So such a difference may come from the face that was found, and not from the film or electrode.", "numerical_checks": "The relaxation took 11 DFT points, and left a largest force of 0.027 eV/Å. A single point with spin ended with no moment over 0.05 µB.", "doubts": ["Some of these results are doubtful; see the notes after them."], "the_film's_bulk": {"lattice": "stress-free", "atoms_in_its_cell": 12, "that_cell's_r²SCAN+rVV10_edges_A": [5.245, 5.035, 5.057], "angles_deg": [90.0, 90.0, 90.0], "gaps_eV": {"r²SCAN+rVV10": 4.59, "PBEsol": 4.03, "LDA": 3.97, "RPBE": 4.14, "TASK": 5.33, "HSE06": 5.75}, "the_polar_phase's_r²SCAN+rVV10_polarisation_across_the_film_uC_per_cm2": 31.9, "its_PBEsol_optical_permittivity": 5.31}, "the_electrodes": {"crystal": "fcc Ir", "face": "Ir(111)", "r²SCAN+rVV10_bulk_a_b_c_A": [3.847, 3.847, 3.847], "principal_strains_to_fit_the_film_percent": [1.8, -0.8], "atomic_planes": 5, "atoms_in_its_first_plane": {"Ir": 7}}, "energy_to_make_it_eV": {"r²SCAN+rVV10": 6.0, "PBEsol": 5.55, "LDA": 6.25, "RPBE": 4.42, "the_methods_agree_in_sign": "yes", "PBEsol_on_a_finer_k-mesh": 5.54}, "without_the_defect": {"outcome": "It stays polar, with 106% of the bulk's polarisation across its middle.", "r²SCAN+rVV10_barriers_at_the_bottom_and_top_eV": {"for_electrons": [2.14, 2.28], "for_holes": [2.43, 2.29]}, "r²SCAN+rVV10_upward_field_MV_per_cm": 1.0}, "r²SCAN+rVV10_surroundings": {"the_emptied_site": {"height_above_the_bottom_cation_plane_A": 5.28, "its_nearest_atoms_before_A": "Hf 2.11; Hf 2.14; Zr 2.23; Zr 2.24; O 2.51; O 2.53; O 2.53; O 2.63", "and_after_A": "O 2.14; O 2.17; Hf 2.22; O 2.36; O 2.37; O 2.42; Zr 2.43; Hf 2.44"}, "electrons_that_the_electrode's_own_atoms_gain_at_the_bottom_and_top_by_Bader": [0.64, 0.17], "cation_planes_from_the_bottom": {"height_A": [0.0, 3.07, 6.16, 9.14, 12.09, 15.01], "cations'_offset_above_their_layer's_anions_A": [-0.1, -0.07, 0.21, 0.22, 0.23, 0.3], "that_offset_in_the_bulk_A": [0.17, 0.17, 0.17, 0.17, 0.17, 0.17], "states_at_the_Fermi_level_per_eV_and_cation": [0.068, 0.0033, 0.00023, 0.00024, 0.0039, 0.071], "cations'_mean_Bader_charge_e": [2.57, 2.66, 2.65, 2.66, 2.67, 2.53], "that_offset_without_the_defect_A": [0.13, 0.18, 0.18, 0.18, 0.17, 0.24], "the_defect's_shift_of_the_bands_against_the_Fermi_level_eV": [-0.15, -0.33, -0.82, -0.62, -0.35, -0.11]}}, "r²SCAN+rVV10_structure": {"formula": "O47Hf12Zr12Ir35", "cell_A": [[-3.486, 6.227, 0.0], [-7.27, 0.0, 0.0], [-3.015, -1.604, 29.423]], "only_these_atoms_are_printed": "those within 4.5 Å of the defect", "the_emptied_site_x_y_z_A": [-6.67, 2.19, 5.28], "atoms_x_y_z_A": "O -7.01 3.13 1.07; O -0.44 0.38 1.84; O -4.78 3.64 2.32; O -1.80 3.14 2.51; Zr -7.03 2.19 2.84; Hf -3.54 2.13 2.98; Zr -8.47 5.22 3.20; Hf -4.89 5.49 3.26; O -5.41 1.15 3.35; O -6.92 3.90 4.03; O -3.05 4.86 4.08; O -1.00 1.23 4.19; O -3.64 2.31 5.08; O -8.14 5.80 5.26; O -5.18 5.35 5.40; Zr -3.36 4.25 6.02; O -8.69 3.27 6.05; Hf -6.93 4.47 6.11; Zr -1.44 1.22 6.18; Hf -4.98 1.22 6.34; O -6.87 0.22 6.56; O -5.25 3.26 6.84; O -3.19 0.61 7.09; O -7.54 4.57 8.02; O -8.12 1.69 8.19; O -5.29 1.19 8.42; Hf -7.04 0.05 8.96; Zr -4.91 3.31 9.15"}, "notes_on_the_results": {"doubts": ["The polar offset reversed at cation planes 1 and 2, so the energy includes that change in the film itself.", "Atoms of the film over 6 Å from the defect moved by up to 0.5 Å, so the energy includes a change in the film itself."]}, "run_times": ["r²SCAN+rVV10 relaxation of the film's bulk crystal in VASP (12 atoms): 830 s on 32 vCPUs (AMD EPYC).", "r²SCAN+rVV10, PBEsol, LDA, RPBE, TASK band edges of the film's bulk crystal in VASP (12 atoms): 117 s on 32 vCPUs (AMD EPYC).", "HSE06 band edges of the film's bulk crystal in VASP (12 atoms): 3,415 s on 32 vCPUs (AMD EPYC).", "r²SCAN+rVV10 Berry phases and PBEsol optical permittivity of the film's bulk crystal in VASP (12 atoms): 938 s on 32 vCPUs (AMD EPYC).", "r²SCAN+rVV10 relaxation of an electrode's bulk crystal in VASP (4 atoms): 359 s on 16 vCPUs (AMD EPYC).", "r²SCAN+rVV10 relaxation and single points of a molecule in VASP (2 atoms): 313 s on 16 vCPUs (AMD EPYC).", "search for an interface's structure with the learned potential PET-MAD, 2 runs (71 atoms): 267 to 488 s each on 32 vCPUs (AMD EPYC, Intel Xeon).", "first relaxation of a capacitor with the learned potential PET-MAD, 5 runs (83 to 107 atoms): 11 to 18 s each on 8 vCPUs (AMD EPYC, Intel Xeon).", "r²SCAN+rVV10 relaxation of a capacitor in VASP, with steps from PET-MAD, 9 runs (83 to 107 atoms): 1,301 to 3,404 s each on 32 vCPUs (AMD EPYC, Intel Xeon).", "search for a defect's site with the learned potential PET-MAD (107 atoms): 141 s on 32 vCPUs (AMD EPYC).", "r²SCAN+rVV10 single point of a capacitor in VASP, with Bader charges by critic2, 2 runs (106 to 107 atoms): 714 to 960 s each on 32 vCPUs (AMD EPYC, Intel Xeon).", "PBEsol, LDA, RPBE single points of a capacitor in VASP, 2 runs (106 to 107 atoms): 667 to 858 s each on 32 vCPUs (AMD EPYC, Intel Xeon).", "PBEsol single point of a capacitor in VASP, 2 runs (106 to 107 atoms): 592 to 824 s each on 32 vCPUs (AMD EPYC).", "r²SCAN+rVV10 single point of a capacitor with spin in VASP, 2 runs (106 to 107 atoms): 1,402 to 2,259 s each on 32 vCPUs (AMD EPYC, Intel Xeon).", "TASK single point of a capacitor in VASP (107 atoms): 919 s on 32 vCPUs (AMD EPYC).", "r²SCAN+rVV10 band edges and Berry phase of a crystal that repeats the film's middle in VASP (12 atoms): 64 s on 32 vCPUs (Intel Xeon)."]}